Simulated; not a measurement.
{"formula": "Ga4GeS7", "space_group": "Pc", "property": "infrared spectrum", "method": {"name": "r²SCAN, from the harmonic vibrations at Γ and the Born charges", "program": "dft", "known_error": "In our tests of r²SCAN on 200 measured infrared and Raman lines of 41 crystals, half of the frequencies were within 1.6% and nine in ten within 7%, soft ones worst, but no intensity was compared with a measurement."}, "notes": ["By symmetry, the optical modes are 34A′ + 35A″, seen in both Raman and infrared spectra.", "Only a few kinds of bond are examined in naming a mode's motion, so it may also stretch others.", "The lines are at their harmonic, transverse frequencies. Stability away from Γ wasn't calculated. Intensities are areas, averaged over directions and for a mole of the formula as it's written. A relative one has the largest as 100. Brackets give the direction of the field that is absorbed. Only the main shares of the kinetic energy are given.", "The remaining notes are on the crystal's structure and ground state.", "The gap in r²SCAN is typically 20 to 30% too narrow, by our tests."], "values": {"infrared_active_lines": 69, "strongest_line_cm-1": 329, "its_intensity_km_per_mol": 450, "total_intensity_km_per_mol": 3746, "highest_polar_longitudinal_frequency_cm-1": 415, "lines": [{"frequency_cm-1": 44, "symmetry": "A′ (⊥ b)", "relative_intensity": 5, "raman_active": true, "kinetic_energy": "Ga 50%, S 31%, Ge 19%"}, {"frequency_cm-1": 46, "symmetry": "A″ (∥ b)", "relative_intensity": 0, "raman_active": true, "kinetic_energy": "Ga 48%, S 39%"}, {"frequency_cm-1": 61, "symmetry": "A″ (∥ b)", "relative_intensity": 0, "raman_active": true, "kinetic_energy": "S 46%, Ge 30%, Ga 24%"}, {"frequency_cm-1": 68, "symmetry": "A′ (⊥ b)", "relative_intensity": 11, "raman_active": true, "kinetic_energy": "S 42%, Ge 35%, Ga 24%"}, {"frequency_cm-1": 70, "symmetry": "A′ (⊥ b)", "relative_intensity": 20, "raman_active": true, "kinetic_energy": "S 73%, Ge 19%"}, {"frequency_cm-1": 71, "symmetry": "A″ (∥ b)", "relative_intensity": 0, "raman_active": true, "kinetic_energy": "S 45%, Ga 39%, Ge 17%"}, {"frequency_cm-1": 74, "symmetry": "A″ (∥ b)", "relative_intensity": 0, "raman_active": true, "kinetic_energy": "Ga 53%, S 37%"}, {"frequency_cm-1": 75, "symmetry": "A′ (⊥ b)", "relative_intensity": 3, "raman_active": true, "kinetic_energy": "S 42%, Ga 29%, Ge 29%"}, {"frequency_cm-1": 80, "symmetry": "A″ (∥ b)", "relative_intensity": 0, "raman_active": true, "kinetic_energy": "S 40%, Ge 32%, Ga 28%"}, {"frequency_cm-1": 87, "symmetry": "A′ (⊥ b)", "relative_intensity": 2, "raman_active": true, "kinetic_energy": "Ga 42%, S 35%, Ge 24%"}, {"frequency_cm-1": 95, "symmetry": "A″ (∥ b)", "relative_intensity": 0, "raman_active": true, "kinetic_energy": "S 51%, Ge 25%, Ga 24%"}, {"frequency_cm-1": 98, "symmetry": "A′ (⊥ b)", "relative_intensity": 4, "raman_active": true, "kinetic_energy": "Ga 56%, S 35%"}, {"frequency_cm-1": 102, "symmetry": "A″ (∥ b)", "relative_intensity": 0, "raman_active": true, "kinetic_energy": "Ga 61%, S 33%"}, {"frequency_cm-1": 103, "symmetry": "A″ (∥ b)", "relative_intensity": 0, "raman_active": true, "kinetic_energy": "Ga 61%, S 26%"}, {"frequency_cm-1": 104, "symmetry": "A′ (⊥ b)", "relative_intensity": 1, "raman_active": true, "kinetic_energy": "Ga 71%, S 27%"}, {"frequency_cm-1": 107, "symmetry": "A′ (⊥ b)", "relative_intensity": 0, "raman_active": true, "kinetic_energy": "Ga 63%, S 34%"}, {"frequency_cm-1": 111, "symmetry": "A″ (∥ b)", "relative_intensity": 0, "raman_active": true, "kinetic_energy": "Ga 46%, S 33%, Ge 21%"}, {"frequency_cm-1": 113, "symmetry": "A′ (⊥ b)", "relative_intensity": 4, "raman_active": true, "kinetic_energy": "S 39%, Ge 31%, Ga 31%"}, {"frequency_cm-1": 114, "symmetry": "A″ (∥ b)", "relative_intensity": 0, "raman_active": true, "kinetic_energy": "Ga 48%, S 41%"}, {"frequency_cm-1": 119, "symmetry": "A′ (⊥ b)", "relative_intensity": 8, "raman_active": true, "kinetic_energy": "Ga 65%, S 32%"}, {"frequency_cm-1": 124, "symmetry": "A″ (∥ b)", "relative_intensity": 0, "raman_active": true, "kinetic_energy": "Ga 55%, S 33%"}, {"frequency_cm-1": 126, "symmetry": "A′ (⊥ b)", "relative_intensity": 2, "raman_active": true, "kinetic_energy": "Ga 63%, S 26%"}, {"frequency_cm-1": 137, "symmetry": "A″ (∥ b)", "relative_intensity": 11, "raman_active": true, "kinetic_energy": "S 50%, Ga 41%"}, {"frequency_cm-1": 141, "symmetry": "A′ (⊥ b)", "relative_intensity": 1, "raman_active": true, "kinetic_energy": "Ga 47%, S 44%"}, {"frequency_cm-1": 144, "symmetry": "A″ (∥ b)", "relative_intensity": 0, "raman_active": true, "kinetic_energy": "Ga 62%, S 35%"}, {"frequency_cm-1": 147, "symmetry": "A″ (∥ b)", "relative_intensity": 1, "raman_active": true, "kinetic_energy": "Ga 49%, S 34%, Ge 17%"}, {"frequency_cm-1": 148, "symmetry": "A′ (⊥ b)", "relative_intensity": 4, "raman_active": true, "kinetic_energy": "Ga 48%, S 41%"}, {"frequency_cm-1": 162, "symmetry": "A′ (⊥ b)", "relative_intensity": 4, "raman_active": true, "kinetic_energy": "Ga 60%, S 35%"}, {"frequency_cm-1": 163, "symmetry": "A″ (∥ b)", "relative_intensity": 2, "raman_active": true, "kinetic_energy": "Ga 63%, S 33%"}, {"frequency_cm-1": 176, "symmetry": "A″ (∥ b)", "relative_intensity": 2, "raman_active": true, "kinetic_energy": "Ga 65%, S 34%"}, {"frequency_cm-1": 186, "symmetry": "A′ (⊥ b)", "relative_intensity": 13, "raman_active": true, "kinetic_energy": "S 54%, Ga 46%"}, {"frequency_cm-1": 208, "symmetry": "A″ (∥ b)", "relative_intensity": 3, "raman_active": true, "kinetic_energy": "S 74%"}, {"frequency_cm-1": 209, "symmetry": "A′ (⊥ b)", "relative_intensity": 19, "raman_active": true, "kinetic_energy": "S 56%, Ga 25%, Ge 19%"}, {"frequency_cm-1": 242, "symmetry": "A′ (⊥ b)", "relative_intensity": 75, "raman_active": true, "kinetic_energy": "S 77%, Ge 19%"}, {"frequency_cm-1": 243, "symmetry": "A″ (∥ b)", "relative_intensity": 0, "raman_active": true, "kinetic_energy": "S 78%, Ge 18%"}, {"frequency_cm-1": 257, "symmetry": "A″ (∥ b)", "relative_intensity": 2, "raman_active": true, "kinetic_energy": "S 70%, Ga 28%"}, {"frequency_cm-1": 268, "symmetry": "A′ (⊥ b)", "relative_intensity": 0, "raman_active": true, "kinetic_energy": "S 65%, Ga 35%"}, {"frequency_cm-1": 282, "symmetry": "A″ (∥ b)", "relative_intensity": 2, "raman_active": true, "kinetic_energy": "S 73%, Ga 26%"}, {"frequency_cm-1": 285, "symmetry": "A′ (⊥ b)", "relative_intensity": 46, "raman_active": true, "kinetic_energy": "S 67%, Ga 28%"}, {"frequency_cm-1": 292, "symmetry": "A′ (⊥ b)", "relative_intensity": 17, "raman_active": true, "kinetic_energy": "S 71%, Ga 25%", "motion": "stretches Ga–S"}, {"frequency_cm-1": 295, "symmetry": "A″ (∥ b)", "relative_intensity": 2, "raman_active": true, "kinetic_energy": "S 76%, Ga 18%", "motion": "stretches Ga–S"}, {"frequency_cm-1": 299, "symmetry": "A′ (⊥ b)", "relative_intensity": 46, "raman_active": true, "kinetic_energy": "S 73%, Ga 23%", "motion": "stretches Ga–S"}, {"frequency_cm-1": 306, "symmetry": "A″ (∥ b)", "relative_intensity": 10, "raman_active": true, "kinetic_energy": "S 73%, Ga 16%"}, {"frequency_cm-1": 308, "symmetry": "A′ (⊥ b)", "relative_intensity": 18, "raman_active": true, "kinetic_energy": "S 77%, Ga 20%", "motion": "stretches Ga–S"}, {"frequency_cm-1": 310, "symmetry": "A″ (∥ b)", "relative_intensity": 11, "raman_active": true, "kinetic_energy": "S 73%, Ga 22%", "motion": "stretches Ga–S"}, {"frequency_cm-1": 315, "symmetry": "A″ (∥ b)", "relative_intensity": 41, "raman_active": true, "kinetic_energy": "S 80%, Ga 20%", "motion": "stretches Ga–S"}, {"frequency_cm-1": 315, "symmetry": "A′ (⊥ b)", "relative_intensity": 14, "raman_active": true, "kinetic_energy": "S 72%, Ga 24%", "motion": "stretches Ga–S"}, {"frequency_cm-1": 318, "symmetry": "A′ (⊥ b)", "relative_intensity": 56, "raman_active": true, "kinetic_energy": "S 87%", "motion": "stretches Ga–S"}, {"frequency_cm-1": 320, "symmetry": "A″ (∥ b)", "relative_intensity": 12, "raman_active": true, "kinetic_energy": "S 75%, Ga 24%", "motion": "stretches Ga–S"}, {"frequency_cm-1": 324, "symmetry": "A′ (⊥ b)", "relative_intensity": 38, "raman_active": true, "kinetic_energy": "S 80%, Ga 19%", "motion": "stretches Ga–S"}, {"frequency_cm-1": 325, "symmetry": "A″ (∥ b)", "relative_intensity": 6, "raman_active": true, "kinetic_energy": "S 79%, Ga 20%", "motion": "stretches Ga–S"}, {"frequency_cm-1": 329, "symmetry": "A′ (⊥ b)", "relative_intensity": 100, "raman_active": true, "kinetic_energy": "S 74%, Ga 25%", "motion": "stretches Ga–S"}, {"frequency_cm-1": 335, "symmetry": "A″ (∥ b)", "relative_intensity": 11, "raman_active": true, "kinetic_energy": "S 83%, Ga 17%", "motion": "stretches Ga–S"}, {"frequency_cm-1": 336, "symmetry": "A′ (⊥ b)", "relative_intensity": 0, "raman_active": true, "kinetic_energy": "S 83%, Ga 17%", "motion": "stretches Ga–S"}, {"frequency_cm-1": 339, "symmetry": "A″ (∥ b)", "relative_intensity": 6, "raman_active": true, "kinetic_energy": "S 84%, Ga 16%", "motion": "stretches Ga–S"}, {"frequency_cm-1": 342, "symmetry": "A′ (⊥ b)", "relative_intensity": 3, "raman_active": true, "kinetic_energy": "S 92%", "motion": "stretches Ga–S"}, {"frequency_cm-1": 343, "symmetry": "A′ (⊥ b)", "relative_intensity": 18, "raman_active": true, "kinetic_energy": "S 84%, Ga 16%", "motion": "stretches Ga–S"}, {"frequency_cm-1": 344, "symmetry": "A″ (∥ b)", "relative_intensity": 14, "raman_active": true, "kinetic_energy": "S 80%, Ga 19%", "motion": "stretches Ga–S"}, {"frequency_cm-1": 349, "symmetry": "A″ (∥ b)", "relative_intensity": 16, "raman_active": true, "kinetic_energy": "S 79%, Ga 19%", "motion": "stretches Ga–S"}, {"frequency_cm-1": 358, "symmetry": "A′ (⊥ b)", "relative_intensity": 14, "raman_active": true, "kinetic_energy": "S 87%", "motion": "stretches Ga–S"}, {"frequency_cm-1": 358, "symmetry": "A″ (∥ b)", "relative_intensity": 8, "raman_active": true, "kinetic_energy": "S 93%", "motion": "stretches Ga–S"}, {"frequency_cm-1": 375, "symmetry": "A′ (⊥ b)", "relative_intensity": 6, "raman_active": true, "kinetic_energy": "S 62%, Ga 38%", "motion": "stretches Ga–S"}, {"frequency_cm-1": 376, "symmetry": "A″ (∥ b)", "relative_intensity": 34, "raman_active": true, "kinetic_energy": "S 61%, Ga 38%", "motion": "stretches Ga–S"}, {"frequency_cm-1": 380, "symmetry": "A′ (⊥ b)", "relative_intensity": 4, "raman_active": true, "kinetic_energy": "S 67%, Ga 32%", "motion": "stretches Ga–S"}, {"frequency_cm-1": 383, "symmetry": "A″ (∥ b)", "relative_intensity": 12, "raman_active": true, "kinetic_energy": "S 67%, Ga 33%", "motion": "stretches Ga–S"}, {"frequency_cm-1": 394, "symmetry": "A′ (⊥ b)", "relative_intensity": 23, "raman_active": true, "kinetic_energy": "S 80%, Ga 20%", "motion": "stretches Ga–S"}, {"frequency_cm-1": 396, "symmetry": "A″ (∥ b)", "relative_intensity": 1, "raman_active": true, "kinetic_energy": "S 80%, Ga 20%", "motion": "stretches Ga–S"}, {"frequency_cm-1": 401, "symmetry": "A′ (⊥ b)", "relative_intensity": 33, "raman_active": true, "kinetic_energy": "S 79%, Ga 20%", "motion": "stretches Ga–S"}, {"frequency_cm-1": 411, "symmetry": "A″ (∥ b)", "relative_intensity": 8, "raman_active": true, "kinetic_energy": "S 74%, Ga 26%", "motion": "stretches Ga–S"}]}, "structure": {"cell": {"a": 7.221, "b": 6.451, "c": 12.467, "beta": 107.14}, "sites": [["Ga", "2a", 0, 0.0748, 0], ["Ga", "2a", 0.2566, 0.4228, 0.5094], ["Ga", "2a", 0.3794, 0.2497, 0.2459], ["Ga", "2a", 0.5153, 0.0823, 0.0035], ["Ge", "2a", 0.8726, 0.3213, 0.223], ["S", "2a", 0.0976, 0.0572, 0.1937], ["S", "2a", 0.2206, 0.2492, 0.9305], ["S", "2a", 0.3569, 0.4192, 0.6951], ["S", "2a", 0.4866, 0.2566, 0.4415], ["S", "2a", 0.6151, 0.0608, 0.1971], ["S", "2a", 0.7324, 0.2665, 0.95], ["S", "2a", 0.9668, 0.2579, 0.4321]], "relaxed_in": "r²SCAN", "starting_structure": "a guess, made by putting other elements into another crystal's structure, and relaxing or resizing it with learned potentials"}, "ground_state": {"method": "r²SCAN", "program": "dft", "energy_above_hull_meV_per_atom": 7, "magnetic_order": "none"}, "notes_on_the_results": {"notes": ["The Born charges, as means over directions and each element's atoms, are 2.57 for Ga, 2.17 for Ge and −1.78 for S. A line's dipole needn't follow from the mean Born charges, since their principal values run from 1.50 to 3.61 for Ga, from 0.88 to 3.05 for Ge and from −2.71 to −0.72 for S."]}, "run_times": {"this_property": ["r²SCAN DFPT Γ-point phonons, permittivity and Born charges with their ground state (24 atoms, 36 k-points, further k-points of its own for the field's response): 1.7 min on 16 vCPUs (AMD EPYC)."]}}